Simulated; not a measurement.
{"series": "On the (110) face of a copper(I) halide, a metal atom takes 1 CO", "what_changes": "the compound", "about": "These values are gathered from the members' own records, and the series may have further members that aren't given here. A pair of members is compared in the methods that have both. The methods disagree on it if two put it in opposite orders, each by more than any stated margin, and it's otherwise too close to tell if one is within that margin. Signs are counted likewise. A percentage is null where the mean size is within the margin. Agreement between methods doesn't show that they're right.", "quantities": [{"quantity": "the energy to take up the last ligand, in eV"}, {"quantity": "the energy for the atom to leave with its ligands, in eV"}, {"quantity": "the energy of the whole removal from this site, in eV"}, {"quantity": "the energy of the whole removal from the bulk crystal, in eV", "methods_and_checks": ["A model of a step in thermal atomic layer etching. Materials and reagents are varied systematically, so this pair needn't be a known or workable etch. Each value is the energy of its equation's right side less the left, so a large positive one is a very unfavourable step. What isn't in square brackets is a gas. Each gas is the one written molecule, though some would condense or form dimers, as those of Al and Ga do strongly. Plane-wave PAW DFT, with no zero-point terms. Learned potentials proposed the structures, r²SCAN+rVV10 converged them, and any other method is a single point on those. RPBE has no dispersion term, so can put a state that dispersion binds, as it does a large adsorbed molecule, far too high. This sort of step hasn't been checked against measurements on surfaces. With two or more ligands on the atom, one search alone can miss a far lower form. "], "members": [{"member": "CuBr", "note": "[Cu's share of the crystal] + CO → CuBr(CO). Its own record lists a doubt.", "r²SCAN+rVV10": 0.36, "HSE06-D3(BJ)": 0.86, "rev-vdW-DF2": 0.15, "RPBE": -0.52, "ωB97M-V": 0.81}, {"member": "CuCl", "note": "[Cu's share of the crystal] + CO → CuCl(CO). Its own record lists a doubt.", "r²SCAN+rVV10": 0.31, "HSE06-D3(BJ)": 0.72, "rev-vdW-DF2": 0.08, "RPBE": -0.6, "ωB97M-V": 0.73}, {"member": "CuI", "note": "[Cu's share of the crystal] + CO → CuI(CO). Its own record lists a doubt.", "r²SCAN+rVV10": 0.58, "HSE06-D3(BJ)": 1.17, "rev-vdW-DF2": 0.39, "RPBE": -0.3, "ωB97M-V": 1.03}], "agreement": {"margin": 0.03, "all methods but RPBE": {"on_each_member's_sign": {"agree": 3, "disagree": 0}, "on_each_pair's_order": {"agree": 3, "disagree": 0}}, "all methods": {"on_each_member's_sign": {"agree": 0, "disagree": 3}, "on_each_pair's_order": {"agree": 3, "disagree": 0}}, "HSE06-D3(BJ) against r²SCAN+rVV10": {"on_each_member's_sign": {"agree": 3, "disagree": 0}, "on_each_pair's_order": {"agree": 3, "disagree": 0}, "mean_difference": 0.5, "mean_absolute_difference_as_percent_of_the_mean_size": 120.0, "mean_absolute_difference_in_changes_between_members_as_percent_of_their_mean_size": 66.7}, "rev-vdW-DF2 against r²SCAN+rVV10": {"on_each_member's_sign": {"agree": 3, "disagree": 0}, "on_each_pair's_order": {"agree": 3, "disagree": 0}, "mean_difference": -0.21, "mean_absolute_difference_as_percent_of_the_mean_size": 50.4, "mean_absolute_difference_in_changes_between_members_as_percent_of_their_mean_size": 14.8}, "ωB97M-V against r²SCAN+rVV10": {"on_each_member's_sign": {"agree": 3, "disagree": 0}, "on_each_pair's_order": {"agree": 3, "disagree": 0}, "mean_difference": 0.44, "mean_absolute_difference_as_percent_of_the_mean_size": 105.6, "mean_absolute_difference_in_changes_between_members_as_percent_of_their_mean_size": 11.1}, "RPBE against r²SCAN+rVV10": {"on_each_member's_sign": {"agree": 0, "disagree": 3}, "on_each_pair's_order": {"agree": 3, "disagree": 0}, "mean_difference": -0.89, "mean_absolute_difference_as_percent_of_the_mean_size": 213.6, "mean_absolute_difference_in_changes_between_members_as_percent_of_their_mean_size": 11.1}}}]}